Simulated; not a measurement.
{"series": "Adsorption of EtOH on rutile SnO₂(110)", "what_changes": "how the surface is ended", "about": "These values are gathered from the members' own records, and the series may have further members that aren't given here. A pair of members is compared in the methods that have both. The methods disagree on it if two put it in opposite orders, each by more than any stated margin, and it's otherwise too close to tell if one is within that margin. Signs are counted likewise. A percentage is null where the mean size is within the margin. Agreement between methods doesn't show that they're right.", "quantities": [{"quantity": "adsorption energy, in eV", "methods_and_checks": ["Plane-wave PAW DFT, with one adsorbate in a periodic slab's cell. A learned potential proposed the poses, r²SCAN+rVV10 relaxed the best, and the other functionals took its lowest structure, which they relaxed again on metals and left as it was elsewhere, so another form may be lower in them. Each value is for the lowest structure found in which the adsorbate stays whole, counted from the clean slab and the free adsorbate, and is negative for binding. A member that reacted in every start, or in effect in its lowest structure, is missing. Reactions weren't searched for and no barrier was calculated, so a member with no remark on a lower product may be only metastable too. Members can also differ in their cell, as each one's coverage shows, and unlike surfaces in their slab's thickness and in how fully they're ended."], "members": [{"member": "bare rutile SnO₂(110)", "note": "0.8 per nm²; O bonded to the surface's Sn at 2.13 Å, hydrogen-bonded", "r²SCAN+rVV10": -2.04, "rev-vdW-DF2": -1.76, "RPBE-D3": -1.52, "HSE06-D3": -1.96, "ωB97M-V": -2.06}, {"member": "fluorinated rutile SnO₂(110), with 4.7 terminal F and 4.7 bridging F per nm²", "note": "0.8 per nm²; O bonded to the surface's Sn at 2.22 Å, hydrogen-bonded; its class is unchecked against measurements", "r²SCAN+rVV10": -0.96, "rev-vdW-DF2": -0.76, "RPBE-D3": -0.52, "HSE06-D3": -0.82, "ωB97M-V": -0.93}, {"member": "hydroxylated rutile SnO₂(110), with 4.7 terminal OH and 4.7 bridging OH per nm²", "note": "0.8 per nm²; hydrogen-bonded; its class is unchecked against measurements", "r²SCAN+rVV10": -0.75, "rev-vdW-DF2": -0.72, "RPBE-D3": -0.63, "HSE06-D3": -0.76, "ωB97M-V": -0.7}], "agreement": {"margin": 0.05, "all methods": {"on_each_member's_sign": {"agree": 3, "disagree": 0}, "on_each_pair's_order": {"agree": 2, "disagree": 1}}, "rev-vdW-DF2 against r²SCAN+rVV10": {"on_each_member's_sign": {"agree": 3, "disagree": 0}, "on_each_pair's_order": {"agree": 2, "disagree": 0, "too_close_to_tell": 1}, "mean_difference": 0.17, "mean_absolute_difference_as_percent_of_the_mean_size": 13.6, "mean_absolute_difference_in_changes_between_members_as_percent_of_their_mean_size": 19.4}, "RPBE-D3 against r²SCAN+rVV10": {"on_each_member's_sign": {"agree": 3, "disagree": 0}, "on_each_pair's_order": {"agree": 2, "disagree": 1}, "mean_difference": 0.36, "mean_absolute_difference_as_percent_of_the_mean_size": 28.8, "mean_absolute_difference_in_changes_between_members_as_percent_of_their_mean_size": 31.0}, "HSE06-D3 against r²SCAN+rVV10": {"on_each_member's_sign": {"agree": 3, "disagree": 0}, "on_each_pair's_order": {"agree": 3, "disagree": 0}, "mean_difference": 0.07, "mean_absolute_difference_as_percent_of_the_mean_size": 6.1, "mean_absolute_difference_in_changes_between_members_as_percent_of_their_mean_size": 11.6}, "ωB97M-V against r²SCAN+rVV10": {"on_each_member's_sign": {"agree": 3, "disagree": 0}, "on_each_pair's_order": {"agree": 3, "disagree": 0}, "mean_difference": 0.02, "mean_absolute_difference_as_percent_of_the_mean_size": 2.7, "mean_absolute_difference_in_changes_between_members_as_percent_of_their_mean_size": 5.4}}}]}